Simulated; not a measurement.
{"property": "nucleation of a metal on a surface: a small cluster, flat against heaped", "metal": "Sb", "atoms": 2, "substrate": "Ru(0001)", "series": ["Sb clusters on Ru(0001), by the number of atoms", "Clusters of 2 atoms on Ru(0001), by the metal", "Clusters of 2 Sb atoms, by the substrate"], "slab": "The slab was cut from the bulk crystal, and its lowest 32 atoms are held. Its cell has 64 atoms.", "method": "Plane-wave PAW DFT, with a dipole correction, a 3×3 k-mesh and 0.15 eV of Gaussian smearing, from which the energies are extrapolated to none. r²SCAN+rVV10 (cutoff 450 eV) chose the structures. RPBE (420 eV) and PBEsol (420 eV) relaxed those again wherever they give a value, with no wider search. Each of these has its own lattice constant, with r²SCAN+rVV10's c/a. In the DFT code each final energy had a search for lower electronic states with collinear spins, which doesn't try every magnetic order. There is no spin–orbit, zero-point or thermal term, and no vibrations were calculated. The free atom is in each method's lowest state, which needn't be the real atom's.", "search": "The learned potentials PET-MAD-S v1.6.0 and PET-OMat-S v1.0.0 (with D3) relaxed 200 random, grown and altered starts, and any that split or came within 4.3 Å of its periodic image was dropped. r²SCAN+rVV10 at 450 eV on a 2×2 k-mesh shifted off Γ began to relax 6 of their low structures, and went on with 3, of which 2 had the full settings. A potential also chose some of the relaxations' steps, but every structure here ends on DFT's own forces (at most 0.06 eV/Å, or 0.08 in the other relaxed methods).", "definitions": "A cluster is heaped if an atom sits on top of others, or stands over 1.2 Å above one and clearly further from the slab, so an upright one counts. Any other is called flat, and can be tilted, puckered or even three-dimensional. Either may be a saddle. One under which a bond of the slab has parted counts apart, as reacted. Reactions, alloying and defects weren't searched for. But for their difference, the energies are of the lower of flat and heaped, and a positive binding is a gain.", "known_errors": "This method missed our own marks against measurements. In r²SCAN+rVV10, dimers' binding on metals had a median error of 47% (0.09 eV; always guessing the measured median gives 34%), too strong in 6 of 14, with the right sign in 10 of 11 changes over 0.1 eV. Lone atoms' binding, nearly all on metals, had a median error of 26% (0.53 eV; always guessing the measured median gives 15%), too strong in 21 of 26, with the right sign in 48 of 62 changes over 0.1 eV. Whether the flat cluster of six is the lower gave the observed wetting in 50 of 59 pairs, and wrongly said 'wets' in 9 and 'does not wet' in 0, while guessing that metals alone are wetted gets 50. No nitride, silica or passivated face was among these. A search of twice the effort from another seed, on 25 random pairs of this sort, ended over 0.1 eV lower for 8 of 129 structures and as much higher for 1 (by at most 1.2 eV, or 11% of that one's binding against free atoms). It found 6 forms that the first hadn't, and missed 3. With a denser mesh (and a metal one layer thicker) or a wider sheet, the binding per atom of 12 clusters of four against free atoms moved by at most 0.09 eV (2%). Heaped less flat moved by at most 0.11 eV (10% of its mean size), but for one case whose new search missed the lowest heap, by 2.0 eV.", "energies_eV": {"binding per atom, against lone adatoms": {"r²SCAN+rVV10": 0.02, "RPBE": 0.02, "PBEsol": 0.05}, "binding of the last atom, against a lone adatom": {"r²SCAN+rVV10": 0.04, "RPBE": 0.04, "PBEsol": 0.09}, "binding per atom, against free atoms": {"r²SCAN+rVV10": 4.73, "RPBE": 3.95, "PBEsol": 4.95}}, "agreement_on_the_sign": {"binding per atom, against lone adatoms": "too close to tell, as a value is within 0.04 eV of zero"}, "forms_not_found": {"heaped": "The potentials' search gave no heaped structure, so DFT tried none."}, "structures_in_r²SCAN+rVV10": {"surface_cell_ang": [[10.79, 0.0], [5.39, 9.34]], "flat": {"shape": "a line", "raised_atoms": 0, "distances_between_neighbours_ang": [3.34], "each_atom's_nearest_in_the_slab_ang": ["Ru 2.63, Ru 2.63, Ru 2.72", "Ru 2.64, Ru 2.64, Ru 2.69"], "heights_over_the_clean_slab's_highest_atom_but_H_ang": [2.14, 2.18], "largest_move_of_a_slab_atom_but_H_ang": 0.09, "bader_charge_e": 0.38, "atoms'_Hirshfeld_moments_muB": [0.0, 0.0], "moment_of_the_cell_muB": 0.0, "work_function_eV": 4.95, "binding_within_the_cluster_lifted_off_and_frozen_eV": 1.21, "binding_of_that_frozen_cluster_to_the_slab_eV": 8.26, "distance_to_its_periodic_image_ang": 8.1, "atoms_from_its_middle_ang": ["Sb 1.45 0.84 -0.02", "Sb -1.45 -0.84 0.02"], "nearest_slab_atoms_ang": ["Ru 1.33 2.41 -2.13", "Ru 2.75 -0.05 -2.13", "Ru -2.72 0.01 -2.14", "Ru -1.35 -2.36 -2.14", "Ru -0.04 -0.03 -2.12"]}}, "lone_adatom": {"binding_against_the_free_atom_eV": {"r²SCAN+rVV10": 4.71, "RPBE": 3.93, "PBEsol": 4.91}, "in_r²SCAN+rVV10": {"each_atom's_nearest_in_the_slab_ang": ["Ru 2.64, Ru 2.64, Ru 2.64"], "heights_over_the_clean_slab's_highest_atom_but_H_ang": [2.09], "largest_move_of_a_slab_atom_but_H_ang": 0.1, "bader_charge_e": 0.18, "atoms'_Hirshfeld_moments_muB": [0.0], "moment_of_the_cell_muB": 0.0, "work_function_eV": 5.04}}, "free_atom's_unpaired_electrons": {"r²SCAN+rVV10": 3.0, "RPBE": 3.0, "PBEsol": 3.0}, "clean_slab_in_r²SCAN+rVV10": {"work_function_eV": 5.15}, "run_times": ["search for a cluster's structures on the learned potential PET-MAD-S v1.6.0, 2 runs (65 to 66 atoms): 87 to 263 s each on 8 vCPUs (Intel Xeon).", "search for a cluster's structures on the learned potential PET-OMat-S v1.0.0, 2 runs (65 to 66 atoms): 44 to 125 s each on 8 vCPUs (Intel Xeon).", "r²SCAN+rVV10 points of a first look at a cluster (first steps chosen on PET-MAD-S v1.6.0, corrected to them), in the DFT code, 5 runs (65 to 66 atoms): 99 to 302 s each on 8 vCPUs (AMD EPYC, AMD EPYC 9755, Intel Xeon).", "r²SCAN+rVV10 points of a first look at a cluster (first steps chosen on PET-OMat-S v1.0.0, corrected to them), in the DFT code, 3 runs (66 atoms): 74 to 180 s each on 8 vCPUs (AMD EPYC, Intel Xeon).", "r²SCAN+rVV10 points that relax a cluster, with the search for lower states (first steps chosen on PET-OMat-S v1.0.0, corrected to them), in the DFT code, 2 runs (66 atoms): 1,889 to 2,683 s each on 16 vCPUs (AMD EPYC, Intel Xeon).", "RPBE points that relax a cluster, with the search for lower states (first steps chosen on PET-OMat-S v1.0.0, corrected to them), in the DFT code (66 atoms): 291 s on 16 vCPUs (Intel Xeon).", "PBEsol points that relax a cluster, with the search for lower states (first steps chosen on PET-OMat-S v1.0.0, corrected to them), in the DFT code (66 atoms): 325 s on 16 vCPUs (Intel Xeon).", "r²SCAN+rVV10 single points of a cluster lifted off its slab, with the search for lower states, in the DFT code (2 atoms): 56 s on 8 vCPUs (AMD EPYC 9755).", "r²SCAN+rVV10 relaxation of a bulk metal in the DFT code (2 atoms): 12 s on 8 vCPUs (AMD EPYC).", "r²SCAN+rVV10 relaxation of a clean slab (64 atoms): 989 s on 16 vCPUs (AMD EPYC).", "test of whether clusters break a slab's bonds, on the learned potential PET-MAD-S v1.6.0 (68 atoms): 72 s on 4 vCPUs (Intel Xeon).", "test of whether clusters break a slab's bonds, on the learned potential PET-OMat-S v1.0.0 (68 atoms): 46 s on 4 vCPUs (Intel Xeon).", "r²SCAN+rVV10 points that relax a cluster, with the search for lower states (first steps chosen on PET-MAD-S v1.6.0, corrected to them), in the DFT code, 2 runs (65 atoms): 1,780 to 1,871 s each on 16 vCPUs (AMD EPYC 9755, Intel Xeon).", "RPBE relaxation of a bulk metal in the DFT code (2 atoms): 8 s on 8 vCPUs (AMD EPYC).", "RPBE relaxation of a clean slab, 2 runs (64 atoms): 16 to 204 s each on 16 vCPUs (AMD EPYC).", "RPBE points that relax a cluster, with the search for lower states (first steps chosen on PET-MAD-S v1.6.0, corrected to them), in the DFT code (65 atoms): 249 s on 16 vCPUs (Intel Xeon).", "PBEsol relaxation of a bulk metal in the DFT code (2 atoms): 8 s on 8 vCPUs (AMD EPYC).", "PBEsol relaxation of a clean slab, 2 runs (64 atoms): 16 to 181 s each on 16 vCPUs (AMD EPYC).", "PBEsol points that relax a cluster, with the search for lower states (first steps chosen on PET-MAD-S v1.6.0, corrected to them), in the DFT code (65 atoms): 230 s on 16 vCPUs (Intel Xeon).", "r²SCAN+rVV10 single point of a clean slab, with the search for lower states, in the DFT code (64 atoms): 909 s on 16 vCPUs (AMD EPYC).", "r²SCAN+rVV10 states of a free atom in the DFT code (1 atoms): 40 s on 8 vCPUs (AMD EPYC).", "RPBE single point of a clean slab, with the search for lower states, in the DFT code (64 atoms): 220 s on 16 vCPUs (AMD EPYC).", "RPBE states of a free atom in the DFT code (1 atoms): 14 s on 8 vCPUs (AMD EPYC).", "PBEsol single point of a clean slab, with the search for lower states, in the DFT code (64 atoms): 203 s on 16 vCPUs (AMD EPYC).", "PBEsol states of a free atom in the DFT code (1 atoms): 12 s on 8 vCPUs (AMD EPYC)."]}